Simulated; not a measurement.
{"series": "Pairs of an interstitial H with a defect on a site of La in rhombohedral LaAlO3, at the charge +1", "what_changes": "the partner", "about": "These values are gathered from the members' own records, and the series may have further members that aren't given here. A pair of members is compared in the methods that have both. The methods disagree on it if two put it in opposite orders, each by more than any stated margin, and it's otherwise too close to tell if one is within that margin. Signs are counted likewise. A percentage is null where the mean size is within the margin. Agreement between methods doesn't show that they're right.", "quantities": [{"quantity": "the relaxation volume with the Fermi level tied to the conduction band's edge, in Å³", "methods_and_checks": ["Plane-wave PAW DFT, from supercells' stresses, with each method on its own lattice. Against measurements, and as a share of their mean size, HSE06 missed the volumes of 12 dopants in Si, Ge, GaAs and diamond by 20% on average, the pressure shifts of 16 levels in Si, Ge, GaAs and InP by 19%, and the traceless dipoles of 6 defects in Si and diamond by 26%, with every clear sign right. Most of those levels' shifts are largely the band's own. No other host was checked, and so no oxide or nitride."], "members": [{"member": "Ca on a site of La", "HSE06": 0.6, "DD-r²SCAN": 0.6, "HSEsol": 0.0}, {"member": "Sr on a site of La", "note": "This volume probably depends on the supercell.", "HSE06": 3.0, "DD-r²SCAN": 2.9, "HSEsol": 2.2}], "agreement": {"margin": 0.7, "all methods": {"on_each_member's_sign": {"agree": 1, "disagree": 0, "too_close_to_tell": 1}, "on_each_pair's_order": {"agree": 1, "disagree": 0}}, "DD-r²SCAN against HSE06": {"on_each_member's_sign": {"agree": 1, "disagree": 0, "too_close_to_tell": 1}, "on_each_pair's_order": {"agree": 1, "disagree": 0}, "mean_difference": -0.05, "mean_absolute_difference_as_percent_of_the_mean_size": 2.8, "mean_absolute_difference_in_changes_between_members_as_percent_of_their_mean_size": 4.2}, "HSEsol against HSE06": {"on_each_member's_sign": {"agree": 1, "disagree": 0, "too_close_to_tell": 1}, "on_each_pair's_order": {"agree": 1, "disagree": 0}, "mean_difference": -0.7, "mean_absolute_difference_as_percent_of_the_mean_size": 38.9, "mean_absolute_difference_in_changes_between_members_as_percent_of_their_mean_size": 8.3}}}]}